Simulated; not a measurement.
{"series": "Pairs of an interstitial C with a defect on a site of Si in silicon, at the charge 0", "what_changes": "the partner", "about": "These values are gathered from the members' own records, and the series may have further members that aren't given here. A pair of members is compared in the methods that have both. The methods disagree on it if two put it in opposite orders, each by more than any stated margin, and it's otherwise too close to tell if one is within that margin. Signs are counted likewise. A percentage is null where the mean size is within the margin. Agreement between methods doesn't show that they're right.", "quantities": [{"quantity": "the relaxation volume, in Å³", "methods_and_checks": ["Plane-wave PAW DFT, from supercells' stresses, with each method on its own lattice. Against measurements, and as a share of their mean size, HSE06 missed the volumes of 12 dopants in Si, Ge, GaAs and diamond by 20% on average, the pressure shifts of 16 levels in Si, Ge, GaAs and InP by 19%, and the traceless dipoles of 6 defects in Si and diamond by 26%, with every clear sign right. Most of those levels' shifts are largely the band's own. No other host was checked, and so no oxide or nitride."], "members": [{"member": "Al on a site of Si", "HSE06": 11.4, "DD-r²SCAN": 11.6, "r²SCAN": 11.6}, {"member": "As on a site of Si", "HSE06": 8.5, "DD-r²SCAN": 8.8, "r²SCAN": 8.8}, {"member": "Au on a site of Si", "HSE06": 7.0, "DD-r²SCAN": 6.9, "r²SCAN": 6.7}, {"member": "B on a site of Si", "HSE06": -2.0, "DD-r²SCAN": -2.0, "r²SCAN": -2.1}, {"member": "C on a site of Si", "HSE06": -6.8, "DD-r²SCAN": -6.7, "r²SCAN": -6.8}, {"member": "Ga on a site of Si", "HSE06": 11.0, "DD-r²SCAN": 10.9, "r²SCAN": 10.8}, {"member": "In on a site of Si", "HSE06": 19.2, "DD-r²SCAN": 19.2, "r²SCAN": 19.2}, {"member": "N on a site of Si", "note": "At the charge 0 the added C has taken a site of Si, and the lattice nearby has made room for the Si that it ousted."}, {"member": "Sb on a site of Si", "HSE06": 18.5, "DD-r²SCAN": 18.8, "r²SCAN": 18.9}, {"member": "Sn on a site of Si", "HSE06": 19.2, "DD-r²SCAN": 19.3, "r²SCAN": 19.4}]}]}